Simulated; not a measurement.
{"material": "Fm-3m Ni(111) on R-3c Ga₂O₃(0001)", "family": "metals on semiconductors and insulators", "design": {"substrate": "Ga2O3 R-3c", "film": "Ni", "fit": 1}, "method": "One abrupt interface between two stoichiometric slabs in vacuum, at 0 K, with the film strained to the substrate. Indices are on the axes of each space group's standard setting. Each crystal was relaxed beforehand in r²SCAN+rVV10 in VASP. The learned potential PET-MAD ranked its faces and endings, and with D3 chose the arrangement, and but for magnetic metals and some other magnets set the film's thinning and inner displacements and each slab's far face, which DFT holds as they are. r²SCAN+rVV10 in our DFT code (PAW, 480 eV, dipole correction) relaxed up to 6 Å on each side of the interface, and the same atoms of each slab alone, for up to three pairs of endings. The values are those of the pair with the highest work of separation less the cost of its two cuts, which is the potential's less what the bare slabs gain in DFT. Band edges are those of the unstrained bulk crystals in HSE06, plus any spin–orbit shift from r²SCAN in VASP, lined up by the atoms' potentials in each slab's middle, and followed to the interface along any field there.", "check_against_measurements": {"summary": "The barriers were compared with published measurements on 249 pairs, whatever face was measured and with a pair's two barriers related by its measured gap, and were 0.45 eV off for electrons and 0.53 for holes (root mean square), with the largest misses on wide gaps. Their differences between two substrates under one metal beat predicting none, though for electrons only narrowly without the gaps of over 5 eV, but those between two metals on one substrate didn't: they were 0.44 eV off against 0.38, though 70% of those measured at 0.2 eV or more had the right sign. The works were compared with those of 62 pairs, mostly from liquid drops on ceramics or glass and then raised by 28% (the median by which the solid metals' calculated surface energies exceed their liquids' measured surface tensions), and were 0.76 J/m² too high on average, most of all on nitrides, SiC and diamond, and their differences were worse than predicting none (1.04 against 0.54 J/m²). The dipole is unchecked. Where two metals' barriers were calculated to differ by 0.65 eV or more, the measured difference was typically a third of that, so a ranking of metals is the calculation's, and may not hold in real contacts. The 25 electron barriers that were calculated at 0.6 eV or less, with 1.5 eV or more for holes, were 0.5 eV too low on average. About a fifth of the library was added after this comparison: most of its magnets, ordered alloys and semimetals, every crystal of over 24 atoms, and those with Pr, Nd or a noble gas. Eleven electron barriers with those metals, seven of them Cr's, were then 0.77 eV off, or 0.43 without Cr on BN, which was 2.2 eV too low. Three more were stopped unfinished.", "properties": {"electron barrier": {"bar": "missed, with an error in a change of substrate of 0.63 eV, against a bar of 0.40 and 1.31 for predicting no change", "least_change_taken_as_resolved": "0.65 eV"}, "hole barrier": {"bar": "missed, with an error in a change of substrate of 0.80 eV, against a bar of 0.40 and 1.71 for predicting no change", "least_change_taken_as_resolved": "0.8 eV"}}, "failed": {"a barrier's change between two metals on one substrate": "an error of 0.44 eV, against a bar of 0.40 and 0.38 for predicting no change", "work of separation": "an error in a change of 1.04 J/m², against a bar of 0.45 and 0.54 for predicting no change"}}, "known_limit": "Against measurements of liquid metals on crystals with a gap, this method's works of separation did worse than predicting no change. They are those of ideal, clean faces, and can be many times the measured ones, above all on diamond, SiC and nitrides. Our DFT code often warns that a k-mesh, which is shifted off Γ, lacks the crystal's symmetry. For 107 bulk crystals with that warning, the HSE06 gaps were within 0.1 eV of VASP's. Its effect on the slabs is untested.", "warnings": ["Nothing tests how far the two crystals would react in time, or whether this interface could be grown. Other faces, endings or oxygen contents can give very different values."], "substrate": {"formula": "Ga2O3", "space_group": "R-3c", "lattice_lengths_A": [4.985, 4.985, 13.421], "face": "(0001)", "cells_in_the_ending": 1, "outer_planes_before_relaxing": "Ga, O₃ at 0.8 Å, Ga at 1.6 Å, Ga at 2.2 Å", "on_the_relaxed_bare_face": "each element's outermost atom lies at a depth of 0.0 Å for Ga and 0.1 Å for O", "hse06_gap_eV": 4.63, "r2scan_rvv10_gap_without_spin_orbit_coupling_eV": 3.53, "spin_orbit_coupling_included": true, "bare_ionisation_energy_eV": 7.95, "bare_electron_affinity_eV": 3.31}, "film": {"formula": "Ni", "space_group": "Fm-3m", "lattice_lengths_A": [3.469, 3.469, 3.469], "face": "(111)", "cells_in_the_ending": 1, "outer_planes_before_relaxing": "Ni, Ni at 2.0 Å", "note": "The lattice lengths are the unstrained crystal's, and the bare levels the strained film's.", "bare_work_function_eV": 4.89}, "fit": "4 cells of Ni(111) on 1 of Ga₂O₃(0001), with [1-10] along [1-210], in 21.5 Å² and 64 atoms; the film is strained by +1.6% and +1.6% in the plane and −1.8% along its normal", "values": {"electron_barrier_eV": 1.62, "hole_barrier_eV": 3.01, "work_of_separation_J_per_m2": 1.43, "shortest_distance_across_A": 2.46, "interface_dipole_eV": -0.04}, "standard_errors": {}, "definitions": {"electron_barrier_eV": "The substrate's conduction edge less the Fermi level.", "hole_barrier_eV": "The Fermi level less the substrate's valence edge.", "work_of_separation_J_per_m2": "The energy to part the interface into two relaxed slabs, with the film still strained.", "shortest_distance_across_A": "The shortest distance between an atom of the substrate and one of the film.", "interface_dipole_eV": "How far joining raises the film's levels against the substrate's, from where a common vacuum level puts them."}, "search": ["the learned potential PET-MAD, with D3's dispersion, relaxed 32 placings, and has a work of separation of 1.53 J/m² for this one", "Ga₂O₃ ends, before relaxing and in one cell of its face, in Ga, O₃ at 0.8 Å, Ga at 1.6 Å, Ga at 2.2 Å", "in the search, ferromagnetic Ni kept its bulk's structure throughout"], "other_endings": [], "bonding": "shortest distance across 2.46 Å (Ni–Ga, the film's atom first); contacts within 1.17 times their covalent radii and 0.7 Å of both atoms' shortest: Ni–Ga 13.9 per nm² at 2.46–2.49 Å", "structure": {"cell_A": [[4.985, 0.0, 0.0], [-2.493, 4.318, 0.0], [0.0, 0.0, 43.2]], "symbols": "Ga O O O Ga Ga O O O Ga Ga O O O Ga Ga O O O Ga Ga O O O Ga Ga O O O Ga Ga O O O Ga Ga O O O Ga Ni Ni Ni Ni Ni Ni Ni Ni Ni Ni Ni Ni Ni Ni Ni Ni Ni Ni Ni Ni Ni Ni Ni Ni", "substrate_atoms": 40, "positions_from_the_learned_potential_A": [[-0.0, 2.88, 7.58], [1.77, 2.94, 7.71], [1.55, 0.06, 7.71], [4.15, 1.32, 7.71], [2.49, 1.44, 8.6], [4.98, 0.0, 8.95], [3.26, 2.78, 9.95], [0.95, 1.43, 9.95], [3.27, 0.11, 9.95], [-0.0, 2.88, 10.81], [2.49, 1.44, 11.37], [-0.76, 1.57, 12.2], [1.51, 2.88, 12.2], [-0.76, 4.19, 12.2], [2.49, 4.32, 13.02], [-0.0, 2.88, 13.61], [0.76, 1.31, 14.44], [0.98, 4.32, 14.44], [3.25, 3.01, 14.44], [2.49, 1.44, 15.26], [2.49, 4.32, 15.85], [1.74, 0.13, 16.67], [4.01, 1.44, 16.67], [1.74, 2.75, 16.67], [-0.0, 2.88, 17.5], [2.49, 1.44, 18.09], [0.76, 4.19, 18.91], [-1.51, 2.88, 18.91], [0.76, 1.57, 18.91], [0.0, 0.0, 19.71], [0.0, 2.88, 20.32], [1.73, 2.98, 21.16], [1.54, 0.01, 21.16], [4.21, 1.33, 21.16], [2.49, 1.44, 22.12], [2.49, 4.32, 22.47], [3.21, 2.81, 23.4], [0.95, 1.37, 23.4], [3.32, 0.13, 23.4], [0.0, 2.88, 23.8], [3.72, 0.73, 35.62], [-0.02, 1.45, 33.66], [3.72, 2.17, 31.69], [3.72, 0.73, 29.72], [-0.02, 1.45, 27.76], [3.72, 2.17, 25.79], [1.23, 0.73, 35.62], [2.47, 1.45, 33.66], [1.23, 2.17, 31.69], [1.23, 0.73, 29.72], [2.47, 1.45, 27.76], [1.23, 2.17, 25.79], [2.47, 2.89, 35.62], [-1.27, 3.61, 33.66], [4.96, 0.01, 31.69], [2.47, 2.89, 29.72], [-1.27, 3.61, 27.76], [4.96, 0.01, 25.79], [-0.02, 2.89, 35.62], [1.23, 3.61, 33.66], [2.47, 0.01, 31.69], [-0.02, 2.89, 29.72], [1.23, 3.61, 27.76], [2.47, 0.01, 25.79]], "relaxed_positions_A": [[-0.0, 2.88, 7.58], [1.77, 2.94, 7.71], [1.55, 0.06, 7.71], [4.15, 1.32, 7.71], [2.49, 1.44, 8.6], [4.98, 0.0, 8.95], [3.26, 2.78, 9.95], [0.95, 1.43, 9.95], [3.27, 0.11, 9.95], [-0.0, 2.88, 10.81], [2.49, 1.44, 11.37], [-0.76, 1.57, 12.2], [1.51, 2.88, 12.2], [-0.76, 4.19, 12.2], [2.49, 4.32, 13.02], [0.0, 2.88, 13.61], [0.76, 1.31, 14.44], [0.98, 4.32, 14.44], [3.25, 3.01, 14.44], [2.49, 1.44, 15.26], [2.49, 4.32, 15.85], [1.74, 0.13, 16.67], [4.01, 1.44, 16.67], [1.74, 2.75, 16.67], [0.0, 2.88, 17.5], [2.49, 1.44, 18.09], [0.76, 4.19, 18.9], [-1.51, 2.88, 18.9], [0.75, 1.57, 18.9], [0.0, -0.0, 19.71], [0.0, 2.87, 20.31], [1.74, 2.98, 21.14], [1.54, 0.01, 21.14], [4.21, 1.32, 21.14], [2.5, 1.43, 22.12], [2.5, 4.31, 22.46], [3.22, 2.8, 23.39], [0.94, 1.37, 23.37], [3.32, 0.13, 23.37], [0.01, 2.88, 23.83], [3.72, 0.74, 35.69], [-0.02, 1.46, 33.73], [3.72, 2.18, 31.76], [3.72, 0.74, 29.76], [-0.05, 1.47, 27.77], [3.64, 2.22, 25.8], [1.23, 0.74, 35.69], [2.47, 1.46, 33.73], [1.23, 2.18, 31.76], [1.22, 0.74, 29.77], [2.47, 1.46, 27.82], [1.21, 2.14, 25.84], [2.47, 2.9, 35.69], [-1.27, 3.62, 33.73], [4.97, 0.02, 31.76], [2.47, 2.9, 29.77], [-1.27, 3.64, 27.77], [4.95, 0.04, 25.81], [-0.02, 2.9, 35.69], [1.23, 3.62, 33.73], [2.47, 0.02, 31.76], [-0.02, 2.9, 29.76], [1.22, 3.61, 27.77], [2.51, 0.06, 25.81]], "largest_force_eV_per_A": 0.056}, "run_times": ["structure search with the learned potential PET-MAD and D3 (64 atoms): 109 s on 16 vCPUs (Intel Xeon).", "r²SCAN+rVV10 potentials and edges of a bulk crystal in our DFT code (10 atoms): 5 s on 16 vCPUs (AMD EPYC).", "HSE06 band edges of a bulk crystal in our DFT code (10 atoms): 7 s on 16 vCPUs (AMD EPYC).", "r²SCAN+rVV10 relaxation of a slab in our DFT code, 3 runs (24 to 64 atoms): 66 to 574 s each on 16 vCPUs (AMD EPYC, Intel Xeon).", "r²SCAN+rVV10 single point of a slab in our DFT code, 3 runs (24 to 64 atoms): 31 to 430 s each on 16 vCPUs (AMD EPYC)."]}